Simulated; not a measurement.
{"material": "P3₁21 GeO₂(10-10) on F-43m GaP(110)", "family": "junctions of semiconductors and insulators", "design": {"substrate": "GaP", "film": "GeO2 P3_121", "fit": 1}, "method": "One abrupt interface between two stoichiometric slabs in vacuum, at 0 K, with the film strained to the substrate. Indices are on the axes of each space group's standard setting. Each crystal was relaxed beforehand in r²SCAN+rVV10 in VASP. The learned potential PET-MAD ranked its faces and endings, and with D3 chose the arrangement, and but for magnetic metals and some other magnets set the film's thinning and inner displacements and each slab's far face, which DFT holds as they are. r²SCAN+rVV10 in our DFT code (PAW, 480 eV, dipole correction) relaxed up to 6 Å on each side of the interface, and the same atoms of each slab alone, for up to three pairs of endings. The values are those of the pair whose joined cell has the lowest energy in that DFT, once their unlike far faces are allowed for. The joined cells have the same atoms, and what one far face costs more than another is taken from single points of the same method, on slabs as wide as one repeat of the ending, which have those far faces, as the potential relaxed them, under the same top. Band edges are those of the unstrained bulk crystals in HSE06, plus any spin–orbit shift, lined up by the atoms' potentials in each slab's middle, and followed to the interface along any field there. The spin–orbit shifts of GaP and GeO₂ are from r²SCAN in VASP.", "check_against_measurements": {"summary": "The valence offsets were compared with published measurements on 103 pairs, whatever face was measured, and the conduction offsets on 40, many of them derived from measured gaps. They were 0.91 and 0.93 eV off (root mean square). Half of the valence offsets were within 0.38 eV, but 19 missed by over 1 eV, and the worst by 3.9 eV. Sorted afterwards, those with a face that is said to be made neutral by a partly filled plane, or with a warning of a field, did no better than predicting no change, and those with a gap of over 6 eV were about 1.2 eV off. The work and the dipole are unchecked. About a fifth of the library was added after this comparison: most of its magnets, ordered alloys and semimetals, every crystal of over 24 atoms, and those with Pr, Nd or a noble gas.", "properties": {"valence offset": {"bar": "missed, with a mean error in a change of 0.92 eV, against a bar of 0.35 and 1.76 for predicting no change", "least_change_taken_as_resolved": "0.95 eV"}, "conduction offset": {"bar": "missed, with a mean error in a change of 0.70 eV, against a bar of 0.35 and 1.42 for predicting no change", "least_change_taken_as_resolved": "0.95 eV"}}}, "known_limit": "Our DFT code often warns that a k-mesh, which is shifted off Γ, lacks the crystal's symmetry. For 107 bulk crystals with that warning, the HSE06 gaps were within 0.1 eV of VASP's. Its effect on the slabs is untested.", "warnings": ["Nothing tests how far the two crystals would react in time, or whether this interface could be grown. Other faces, endings or oxygen contents can give very different values."], "caution": "Some of these results are doubtful; see the notes after them.", "substrate": {"formula": "GaP", "space_group": "F-43m", "lattice_lengths_A": [5.434, 5.434, 5.434], "face": "(110)", "cells_in_the_ending": 1, "outer_planes_before_relaxing": "GaP, GaP at 1.9 Å", "on_the_relaxed_bare_face": "each element's outermost atom lies at a depth of 0.0 Å for P and 0.6 Å for Ga", "hse06_gap_eV": 2.21, "r2scan_rvv10_gap_without_spin_orbit_coupling_eV": 1.79, "spin_orbit_coupling_included": true, "bare_ionisation_energy_eV": 5.75, "bare_electron_affinity_eV": 3.54}, "film": {"formula": "GeO2", "space_group": "P3_121", "lattice_lengths_A": [4.927, 4.927, 5.651], "face": "(10-10)", "cells_in_the_ending": 1, "outer_planes_before_relaxing": "O, Ge at 0.4 Å, O at 0.7 Å, O at 1.7 Å", "on_the_relaxed_bare_face": "each element's outermost atom lies at a depth of 0.0 Å for O and 1.4 Å for Ge", "note": "The lattice lengths are the unstrained crystal's, and the bare levels the strained film's.", "hse06_gap_eV": 5.43, "r2scan_rvv10_gap_without_spin_orbit_coupling_eV": 4.14, "spin_orbit_coupling_included": true, "bare_ionisation_energy_eV": null, "bare_electron_affinity_eV": null}, "fit": "3 cells of GeO₂(10-10) on 4 of GaP(110), in 83.5 Å² and 215 atoms; the film is strained by +4.0% and −3.8% in the plane and +0.5% along its normal", "values": {"valence_offset_eV": -3.1, "conduction_offset_eV": 0.13, "work_of_separation_J_per_m2": null, "shortest_distance_across_A": 1.83, "interface_dipole_eV": null, "alignment": "between types I and II, as the two conduction edges are nearly level"}, "standard_errors": {}, "definitions": {"valence_offset_eV": "The film's valence edge less the substrate's.", "conduction_offset_eV": "The film's conduction edge less the substrate's.", "work_of_separation_J_per_m2": "The energy to part the interface into two relaxed slabs, with the film still strained.", "shortest_distance_across_A": "The shortest distance between an atom of the substrate and one of the film.", "interface_dipole_eV": "How far joining raises the film's levels against the substrate's, from where a common vacuum level puts them."}, "search": ["GaP ends, before relaxing and in one cell of its face, in GaP, GaP at 1.9 Å", "GeO₂ ends, before relaxing and in one cell of its face, in O, Ge at 0.4 Å, O at 0.7 Å, O at 1.7 Å", "GeO₂ is chiral, and the search may have laid it in either hand"], "other_endings": null, "bonding": "shortest distance across 1.83 Å (O–Ga, the film's atom first); contacts within 1.17 times their covalent radii and 0.7 Å of both atoms' shortest: O–Ga 3.6 per nm² at 1.83–1.84 Å, Ge–P 3.6 per nm² at 2.34–2.40 Å", "structure": {"cell_A": [[0.0, 5.434, 0.0], [-15.371, 0.0, 0.0], [0.0, 0.0, 53.76]], "symbols": "Ga P Ga P Ga P Ga P Ga P Ga P Ga P Ga P Ga P Ga P Ga P Ga P Ga P Ga P Ga P Ga P Ga P Ga P Ga P Ga P Ga P Ga P Ga P Ga P Ga P Ga P Ga P Ga P Ga P Ga P Ga P Ga P Ga P Ga P Ga P Ga P Ga P Ga P Ga P Ga P O O Ge Ge O O O Ge O O O Ge Ge O O O Ge O O O Ge Ge O O O Ge O O O Ge Ge O O O Ge O O O Ge Ge O O O Ge O O O Ge Ge O O O Ge O O O Ge Ge O O O Ge O O O Ge Ge O O O Ge O O O Ge Ge O O O Ge O O O Ge Ge O O O Ge O O O Ge Ge O O O Ge O O O Ge Ge O O O Ge O O O Ge Ge O O O Ge O O O Ge Ge O O O Ge O O O Ge Ge O O O Ge O", "substrate_atoms": 80, "positions_from_the_learned_potential_A": [[-9.61, 2.34, 7.66], [-11.53, 1.2, 7.06], [-11.53, 0.0, 9.11], [-9.61, 4.08, 9.19], [-9.61, 2.7, 11.12], [-11.53, 1.34, 11.08], [-11.53, 0.0, 13.02], [-9.61, 4.08, 13.02], [-9.61, 2.72, 14.94], [-11.53, 1.36, 14.94], [-11.53, 0.0, 16.86], [-9.61, 4.08, 16.86], [-9.61, 2.72, 18.78], [-11.53, 1.36, 18.78], [-11.55, 5.41, 20.66], [-9.59, 4.08, 20.66], [-9.56, 2.59, 22.46], [-11.56, 1.39, 22.54], [-11.71, 5.1, 24.05], [-9.75, 3.9, 24.36], [-5.77, 2.34, 7.66], [-7.69, 1.2, 7.06], [-7.69, 0.0, 9.11], [-5.77, 4.08, 9.19], [-5.76, 2.7, 11.12], [-7.69, 1.34, 11.08], [-7.69, 0.0, 13.02], [-5.76, 4.08, 13.02], [-5.76, 2.72, 14.94], [-7.69, 1.36, 14.94], [-7.69, 0.0, 16.86], [-5.76, 4.08, 16.86], [-5.76, 2.72, 18.78], [-7.69, 1.36, 18.78], [-7.64, 5.4, 20.7], [-5.73, 4.04, 20.75], [-5.76, 2.68, 22.71], [-7.66, 1.26, 22.66], [-7.95, 5.4, 24.67], [-5.88, 4.07, 24.65], [-1.93, 2.34, 7.66], [-3.85, 1.2, 7.06], [-3.84, 0.0, 9.11], [-1.92, 4.08, 9.19], [-1.92, 2.7, 11.12], [-3.84, 1.34, 11.08], [-3.84, 0.0, 13.02], [-1.92, 4.08, 13.02], [-1.92, 2.72, 14.94], [-3.84, 1.36, 14.94], [-3.84, 0.0, 16.86], [-1.92, 4.08, 16.86], [-1.92, 2.72, 18.78], [-3.84, 1.36, 18.78], [-3.83, 0.04, 20.76], [-1.94, 4.07, 20.74], [-1.91, 2.77, 22.75], [-3.81, 1.34, 22.74], [-3.9, 0.01, 24.79], [-1.78, 4.16, 24.71], [-13.46, 2.34, 7.66], [-0.01, 1.2, 7.06], [-0.0, 0.0, 9.11], [-13.45, 4.08, 9.19], [-13.45, 2.7, 11.12], [-0.0, 1.34, 11.08], [0.0, 0.0, 13.02], [-13.45, 4.08, 13.02], [-13.45, 2.72, 14.94], [0.0, 1.36, 14.94], [0.0, 0.0, 16.86], [-13.45, 4.08, 16.86], [-13.45, 2.72, 18.78], [0.0, 1.36, 18.78], [-0.03, 0.01, 20.7], [-13.47, 4.1, 20.64], [-13.49, 2.83, 22.61], [-0.0, 1.43, 22.54], [-15.25, 0.17, 24.48], [-13.52, 3.99, 24.63], [-14.43, 2.71, 45.58], [-15.16, 0.09, 46.7], [-0.95, 0.33, 45.37], [-14.16, 4.38, 45.81], [-2.26, 4.77, 45.89], [-1.35, 1.85, 44.7], [-15.26, 4.67, 44.32], [-15.36, 2.71, 43.92], [-14.18, 1.49, 43.4], [-0.76, 3.13, 42.38], [-1.71, 0.35, 42.19], [-13.56, 0.95, 41.87], [-0.73, 4.58, 41.38], [-14.45, 5.08, 41.11], [-13.63, 2.34, 40.84], [-1.37, 4.13, 39.82], [-12.64, 2.75, 39.48], [-1.38, 1.37, 39.13], [-13.63, 3.17, 38.12], [-14.45, 0.42, 37.84], [-0.73, 0.93, 37.58], [-13.54, 4.58, 37.09], [-1.64, 5.08, 36.82], [-0.83, 2.34, 36.55], [-14.18, 4.13, 35.53], [-15.2, 2.75, 35.19], [-14.19, 1.37, 34.84], [-0.82, 3.17, 33.83], [-1.64, 0.42, 33.55], [-13.54, 0.93, 33.29], [-0.73, 4.58, 32.8], [-14.45, 5.08, 32.53], [-13.63, 2.34, 32.26], [-1.4, 4.16, 31.24], [-12.77, 2.87, 30.82], [-1.48, 1.44, 30.45], [-13.98, 3.51, 29.74], [-14.66, 0.72, 28.85], [-1.0, 1.04, 28.83], [-13.91, 4.64, 28.41], [-1.78, 5.02, 28.26], [-1.53, 2.37, 27.83], [-14.73, 3.94, 27.05], [-0.64, 2.89, 26.41], [-15.28, 1.43, 25.81], [-4.18, 2.71, 45.58], [-4.91, 0.09, 46.7], [-6.07, 0.33, 45.37], [-3.92, 4.38, 45.81], [-7.38, 4.77, 45.89], [-6.48, 1.85, 44.7], [-5.02, 4.67, 44.32], [-5.11, 2.71, 43.92], [-3.93, 1.49, 43.4], [-5.89, 3.13, 42.38], [-6.83, 0.35, 42.19], [-3.32, 0.95, 41.87], [-5.85, 4.58, 41.38], [-4.21, 5.08, 41.11], [-3.39, 2.34, 40.84], [-6.49, 4.13, 39.82], [-2.39, 2.75, 39.48], [-6.5, 1.37, 39.13], [-3.39, 3.17, 38.12], [-4.21, 0.42, 37.84], [-5.85, 0.93, 37.58], [-3.29, 4.58, 37.09], [-6.77, 5.08, 36.82], [-5.95, 2.34, 36.55], [-3.93, 4.13, 35.53], [-4.95, 2.75, 35.19], [-3.94, 1.37, 34.84], [-5.95, 3.17, 33.83], [-6.77, 0.42, 33.55], [-3.29, 0.93, 33.29], [-5.85, 4.58, 32.8], [-4.21, 5.08, 32.53], [-3.39, 2.34, 32.26], [-6.52, 4.18, 31.24], [-2.45, 2.82, 30.9], [-6.53, 1.47, 30.48], [-3.63, 3.3, 29.71], [-4.27, 0.56, 29.09], [-5.93, 1.01, 28.92], [-3.44, 4.56, 28.54], [-6.85, 5.09, 28.33], [-6.12, 2.33, 27.78], [-4.03, 4.05, 26.98], [-5.09, 2.74, 26.43], [-4.11, 1.39, 25.99], [-9.3, 2.71, 45.58], [-10.03, 0.09, 46.7], [-11.2, 0.33, 45.37], [-9.04, 4.38, 45.81], [-12.5, 4.77, 45.89], [-11.6, 1.85, 44.7], [-10.14, 4.67, 44.32], [-10.23, 2.71, 43.92], [-9.06, 1.49, 43.4], [-11.01, 3.13, 42.38], [-11.95, 0.35, 42.19], [-8.44, 0.95, 41.87], [-10.97, 4.58, 41.38], [-9.33, 5.08, 41.11], [-8.51, 2.34, 40.84], [-11.62, 4.13, 39.82], [-7.51, 2.75, 39.48], [-11.63, 1.37, 39.13], [-8.51, 3.17, 38.12], [-9.33, 0.42, 37.84], [-10.97, 0.93, 37.58], [-8.41, 4.58, 37.09], [-11.89, 5.08, 36.82], [-11.07, 2.34, 36.55], [-9.05, 4.13, 35.53], [-10.07, 2.75, 35.19], [-9.06, 1.37, 34.84], [-11.07, 3.17, 33.83], [-11.89, 0.42, 33.55], [-8.41, 0.93, 33.29], [-10.97, 4.58, 32.8], [-9.33, 5.08, 32.53], [-8.51, 2.34, 32.26], [-11.64, 4.14, 31.24], [-7.54, 2.82, 30.92], [-11.86, 1.62, 29.99], [-8.67, 3.25, 29.67], [-9.59, 0.4, 28.97], [-11.21, 0.92, 28.54], [-8.49, 4.55, 28.54], [-12.24, 5.03, 27.99], [-10.99, 1.96, 27.12], [-8.8, 3.86, 26.99], [-9.56, 2.49, 26.22], [-8.41, 1.21, 25.94]], "relaxed_positions_A": [[-9.61, 2.34, 7.66], [-11.53, 1.2, 7.06], [-11.53, 0.0, 9.11], [-9.61, 4.08, 9.19], [-9.61, 2.7, 11.12], [-11.53, 1.34, 11.08], [-11.53, 0.0, 13.02], [-9.61, 4.08, 13.02], [-9.61, 2.72, 14.94], [-11.53, 1.36, 14.94], [-11.53, 0.0, 16.86], [-9.61, 4.08, 16.86], [-9.61, 2.72, 18.78], [-11.53, 1.36, 18.78], [-11.55, 5.41, 20.66], [-9.6, 4.08, 20.67], [-9.55, 2.59, 22.46], [-11.56, 1.4, 22.55], [-11.71, 5.12, 24.06], [-9.75, 3.9, 24.36], [-5.77, 2.34, 7.66], [-7.69, 1.2, 7.06], [-7.69, 0.0, 9.11], [-5.77, 4.08, 9.19], [-5.76, 2.7, 11.12], [-7.69, 1.34, 11.08], [-7.69, 0.0, 13.02], [-5.76, 4.08, 13.02], [-5.76, 2.72, 14.94], [-7.69, 1.36, 14.94], [-7.69, 0.0, 16.86], [-5.76, 4.08, 16.86], [-5.76, 2.72, 18.78], [-7.69, 1.36, 18.78], [-7.64, 5.4, 20.7], [-5.73, 4.04, 20.75], [-5.76, 2.68, 22.71], [-7.66, 1.25, 22.67], [-7.96, 5.4, 24.69], [-5.89, 4.07, 24.66], [-1.93, 2.34, 7.66], [-3.85, 1.2, 7.06], [-3.84, 0.0, 9.11], [-1.92, 4.08, 9.19], [-1.92, 2.7, 11.12], [-3.84, 1.34, 11.08], [-3.84, 0.0, 13.02], [-1.92, 4.08, 13.02], [-1.92, 2.72, 14.94], [-3.84, 1.36, 14.94], [-3.84, 0.0, 16.86], [-1.92, 4.08, 16.86], [-1.92, 2.72, 18.78], [-3.84, 1.36, 18.78], [-3.83, 0.04, 20.76], [-1.94, 4.08, 20.75], [-1.91, 2.77, 22.75], [-3.81, 1.33, 22.76], [-3.9, 0.01, 24.82], [-1.79, 4.16, 24.72], [-13.46, 2.34, 7.66], [-0.01, 1.2, 7.06], [-0.0, 0.0, 9.11], [-13.45, 4.08, 9.19], [-13.45, 2.7, 11.12], [-0.0, 1.34, 11.08], [0.0, 0.0, 13.02], [-13.45, 4.08, 13.02], [-13.45, 2.72, 14.94], [0.0, 1.36, 14.94], [0.0, 0.0, 16.86], [-13.45, 4.08, 16.86], [-13.45, 2.72, 18.78], [0.0, 1.36, 18.78], [-0.03, 0.02, 20.7], [-13.47, 4.09, 20.66], [-13.48, 2.83, 22.63], [0.01, 1.43, 22.57], [-15.24, 0.16, 24.51], [-13.5, 3.99, 24.66], [-14.44, 2.72, 45.56], [-15.17, 0.1, 46.69], [-0.96, 0.34, 45.36], [-14.17, 4.39, 45.8], [-2.27, 4.77, 45.87], [-1.36, 1.86, 44.68], [-15.27, 4.68, 44.3], [-15.37, 2.71, 43.9], [-14.19, 1.5, 43.38], [-0.77, 3.14, 42.37], [-1.72, 0.36, 42.18], [-13.57, 0.96, 41.86], [-0.74, 4.59, 41.36], [-14.46, 5.09, 41.1], [-13.64, 2.34, 40.82], [-1.38, 4.13, 39.81], [-12.65, 2.76, 39.46], [-1.39, 1.38, 39.12], [-13.64, 3.18, 38.1], [-14.46, 0.43, 37.83], [-0.74, 0.94, 37.56], [-13.55, 4.59, 37.07], [-1.65, 5.09, 36.81], [-0.84, 2.34, 36.53], [-14.19, 4.13, 35.52], [-15.21, 2.76, 35.17], [-14.2, 1.38, 34.83], [-0.83, 3.18, 33.81], [-1.65, 0.43, 33.54], [-13.55, 0.94, 33.27], [-0.74, 4.59, 32.78], [-14.46, 5.09, 32.52], [-13.64, 2.34, 32.24], [-1.4, 4.17, 31.23], [-12.78, 2.88, 30.81], [-1.48, 1.45, 30.46], [-13.99, 3.51, 29.73], [-14.66, 0.73, 28.87], [-1.0, 1.05, 28.83], [-13.91, 4.65, 28.41], [-1.79, 5.03, 28.27], [-1.55, 2.38, 27.84], [-14.75, 3.96, 27.06], [-0.65, 2.89, 26.42], [-15.28, 1.42, 25.86], [-4.19, 2.72, 45.56], [-4.92, 0.1, 46.69], [-6.08, 0.34, 45.36], [-3.93, 4.39, 45.8], [-7.39, 4.77, 45.87], [-6.49, 1.86, 44.68], [-5.03, 4.68, 44.3], [-5.12, 2.71, 43.9], [-3.94, 1.5, 43.38], [-5.9, 3.14, 42.37], [-6.84, 0.36, 42.18], [-3.33, 0.96, 41.86], [-5.86, 4.59, 41.36], [-4.22, 5.09, 41.1], [-3.4, 2.34, 40.82], [-6.5, 4.13, 39.81], [-2.4, 2.76, 39.46], [-6.51, 1.38, 39.12], [-3.4, 3.18, 38.1], [-4.22, 0.43, 37.83], [-5.86, 0.94, 37.56], [-3.3, 4.59, 37.07], [-6.78, 5.09, 36.81], [-5.96, 2.34, 36.53], [-3.94, 4.13, 35.52], [-4.96, 2.76, 35.17], [-3.95, 1.38, 34.83], [-5.96, 3.18, 33.81], [-6.78, 0.43, 33.54], [-3.3, 0.94, 33.27], [-5.86, 4.59, 32.78], [-4.22, 5.09, 32.52], [-3.4, 2.34, 32.24], [-6.53, 4.19, 31.23], [-2.46, 2.83, 30.88], [-6.53, 1.48, 30.49], [-3.65, 3.31, 29.71], [-4.26, 0.57, 29.11], [-5.93, 1.03, 28.92], [-3.44, 4.57, 28.53], [-6.84, 5.11, 28.32], [-6.13, 2.36, 27.81], [-4.03, 4.06, 26.98], [-5.11, 2.75, 26.43], [-4.13, 1.38, 26.02], [-9.31, 2.72, 45.56], [-10.04, 0.1, 46.69], [-11.21, 0.34, 45.36], [-9.05, 4.39, 45.8], [-12.51, 4.77, 45.87], [-11.61, 1.86, 44.68], [-10.15, 4.68, 44.3], [-10.24, 2.71, 43.9], [-9.07, 1.5, 43.38], [-11.02, 3.14, 42.37], [-11.96, 0.36, 42.18], [-8.45, 0.96, 41.86], [-10.98, 4.59, 41.36], [-9.34, 5.09, 41.1], [-8.52, 2.34, 40.82], [-11.63, 4.13, 39.81], [-7.52, 2.76, 39.46], [-11.64, 1.38, 39.12], [-8.52, 3.18, 38.1], [-9.34, 0.43, 37.83], [-10.98, 0.94, 37.56], [-8.42, 4.59, 37.07], [-11.9, 5.09, 36.81], [-11.08, 2.34, 36.53], [-9.06, 4.13, 35.52], [-10.08, 2.76, 35.17], [-9.07, 1.38, 34.83], [-11.08, 3.18, 33.81], [-11.9, 0.43, 33.54], [-8.42, 0.94, 33.27], [-10.98, 4.59, 32.78], [-9.34, 5.09, 32.52], [-8.52, 2.34, 32.24], [-11.65, 4.15, 31.23], [-7.55, 2.82, 30.9], [-11.84, 1.63, 30.0], [-8.67, 3.26, 29.66], [-9.59, 0.4, 28.97], [-11.2, 0.92, 28.54], [-8.48, 4.57, 28.53], [-12.24, 5.04, 28.01], [-10.99, 1.97, 27.12], [-8.8, 3.88, 26.98], [-9.56, 2.49, 26.22], [-8.41, 1.21, 25.96]], "largest_force_eV_per_A": 0.072}, "notes_on_the_results": {"warnings": ["Alone, the slab of GeO₂ has rearranged, moving an atom of O by 1.8 Å. Its bare levels are that slab's, and the work is measured against it.", "The comparison with measurements ranked the pairs of endings by their works of separation less the learned potential's costs of cutting their faces, and wasn't repeated with this ranking."], "why_null": "Values of other_endings, bare_ionisation_energy_eV, bare_electron_affinity_eV, work_of_separation_J_per_m2 and interface_dipole_eV that aren't known to be sound are left out."}, "run_times": ["structure search with the learned potential PET-MAD and D3 (215 atoms): 579 s on 16 vCPUs (AMD EPYC).", "r²SCAN+rVV10 potentials and edges of a bulk crystal in our DFT code, 2 runs (2 to 9 atoms): 3 to 4 s each on 16 vCPUs (AMD EPYC).", "HSE06 band edges of a bulk crystal in our DFT code, 2 runs (2 to 9 atoms): 8 to 9 s each on 16 vCPUs (AMD EPYC, Intel Xeon).", "r²SCAN+rVV10 relaxation of a slab in our DFT code, 5 runs (80 to 215 atoms): 65 to 979 s each on 16 vCPUs (AMD EPYC, Intel Xeon).", "r²SCAN+rVV10 single point of a slab in our DFT code, 5 runs (80 to 215 atoms): 39 to 380 s each on 16 vCPUs (AMD EPYC, Intel Xeon).", "r²SCAN+rVV10 single points of two or three slabs that differ in their far faces, for the ranking, in our DFT code (45 to 54 atoms): 51 s on 16 vCPUs (Intel Xeon).", "HSE06 band edges of GaP, at listed points and over the zone, in our DFT code (2 atoms): 10 s on 16 vCPUs (AMD EPYC).", "HSE06 band edges of GeO₂, at listed points and over the zone, in our DFT code (9 atoms): 12 s on 16 vCPUs (Intel Xeon)."]}